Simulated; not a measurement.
{"series": "The ideal strength of C11b WSi2 in tension along [0 0 1], by pressure", "what_changes": "the hydrostatic pressure", "about": "These values are gathered from the members' own records, and the series may have further members that aren't given here. A pair of members is compared in the methods that have both. The methods disagree on it if two put it in opposite orders, each by more than any stated margin, and it's otherwise too close to tell if one is within that margin. Signs are counted likewise. A percentage is null where the mean size is within the margin. Agreement between methods doesn't show that they're right.", "quantities": [{"quantity": "the peak stress, in GPa", "methods_and_checks": [{"for": ["-2 GPa", "4 GPa", "8 GPa"], "about": "The ideal strength is the first peak of the true stress against the engineering strain, along a path that keeps the cell's periodicity and the symmetry that the load leaves. It is an upper bound for a crystal with no defects, and real ones usually fail far below it. Each functional followed its own path in VASP 6.6.1 (a patched build). Values of this sort haven't been checked against measurements."}, {"for": ["0 GPa"], "about": "The ideal strength is the first peak of the true stress against the engineering strain, along a path that keeps the cell's periodicity and the symmetry that the load leaves. It is an upper bound for a crystal with no defects, and real ones usually fail far below it. Each functional followed its own path in VASP 6.6.1 (a patched build). On the cases calculated so far, the main method missed its check against published measurements, most of them taken from abstracts or at second hand: the limit in tension should be at least the strength of the best whiskers, nanowires and sheets, and was 2.4 times that at the median of 31 axes. But it was over 10% below in 5, mostly fcc metals along [1 1 0], whose measurements are themselves doubtful. Over all, the order was right in 84% of the pairs whose measurements differ by over 30%."}], "members": [{"member": "-2 GPa", "note": "In r²SCAN the path becomes unstable at about 9.4% strain and 31.9 GPa, which is 85% of its highest stress, by a soft phonon at q = (0.5, 0.5, 0). Beyond that the crystal would leave this path. It may fail there, or turn into a less symmetric form that carries more, which wasn't followed.", "r2SCAN": 37.4, "PBEsol": 35.4, "RPBE": 32.3}, {"member": "0 GPa", "note": "In r²SCAN the path becomes unstable at about 9.5% strain and 33.2 GPa, which is 85% of its highest stress, by a soft phonon at q = (0.5, 0.5, 0). Beyond that the crystal would leave this path. It may fail there, or turn into a less symmetric form that carries more, which wasn't followed.", "r2SCAN": 39.2, "PBEsol": 37.0, "RPBE": 34.1}, {"member": "4 GPa", "note": "In r²SCAN the path becomes unstable at about 9.6% strain and 35.6 GPa, which is 83% of its highest stress, by a soft phonon at q = (0.5, 0.5, 0). Beyond that the crystal would leave this path. It may fail there, or turn into a less symmetric form that carries more, which wasn't followed.", "r2SCAN": 42.7, "PBEsol": 40.1, "RPBE": 37.3}, {"member": "8 GPa", "note": "In r²SCAN the path becomes unstable at about 9.7% strain and 38.0 GPa, which is 83% of its highest stress, by a soft phonon at q = (0.5, 0.5, 0). Beyond that the crystal would leave this path. It may fail there, or turn into a less symmetric form that carries more, which wasn't followed.", "r2SCAN": 45.9, "PBEsol": 42.9, "RPBE": 40.2}], "agreement": {"margin": 0.2, "all methods": {"on_each_member's_sign": {"agree": 4, "disagree": 0}, "on_each_pair's_order": {"agree": 6, "disagree": 0}}, "PBEsol against r2SCAN": {"on_each_member's_sign": {"agree": 4, "disagree": 0}, "on_each_pair's_order": {"agree": 6, "disagree": 0}, "mean_difference": -2.45, "mean_absolute_difference_as_percent_of_the_mean_size": 5.9, "mean_absolute_difference_in_changes_between_members_as_percent_of_their_mean_size": 11.7}, "RPBE against r2SCAN": {"on_each_member's_sign": {"agree": 4, "disagree": 0}, "on_each_pair's_order": {"agree": 6, "disagree": 0}, "mean_difference": -5.33, "mean_absolute_difference_as_percent_of_the_mean_size": 12.9, "mean_absolute_difference_in_changes_between_members_as_percent_of_their_mean_size": 7.2}}}, {"quantity": "the strain at the peak, in per cent", "methods_and_checks": [{"for": ["-2 GPa", "4 GPa", "8 GPa"], "about": "The ideal strength is the first peak of the true stress against the engineering strain, along a path that keeps the cell's periodicity and the symmetry that the load leaves. It is an upper bound for a crystal with no defects, and real ones usually fail far below it. Each functional followed its own path in VASP 6.6.1 (a patched build). Values of this sort haven't been checked against measurements."}, {"for": ["0 GPa"], "about": "The ideal strength is the first peak of the true stress against the engineering strain, along a path that keeps the cell's periodicity and the symmetry that the load leaves. It is an upper bound for a crystal with no defects, and real ones usually fail far below it. Each functional followed its own path in VASP 6.6.1 (a patched build). On the cases calculated so far, the main method missed its check against published measurements, most of them taken from abstracts or at second hand: the limit in tension should be at least the strength of the best whiskers, nanowires and sheets, and was 2.4 times that at the median of 31 axes. But it was over 10% below in 5, mostly fcc metals along [1 1 0], whose measurements are themselves doubtful. Over all, the order was right in 84% of the pairs whose measurements differ by over 30%."}], "members": [{"member": "-2 GPa", "note": "In r²SCAN the path becomes unstable at about 9.4% strain and 31.9 GPa, which is 85% of its highest stress, by a soft phonon at q = (0.5, 0.5, 0). Beyond that the crystal would leave this path. It may fail there, or turn into a less symmetric form that carries more, which wasn't followed.", "r2SCAN": 16.2, "PBEsol": 17.5, "RPBE": 17.5}, {"member": "0 GPa", "note": "In r²SCAN the path becomes unstable at about 9.5% strain and 33.2 GPa, which is 85% of its highest stress, by a soft phonon at q = (0.5, 0.5, 0). Beyond that the crystal would leave this path. It may fail there, or turn into a less symmetric form that carries more, which wasn't followed.", "r2SCAN": 17.5, "PBEsol": 17.5, "RPBE": 17.5}, {"member": "4 GPa", "note": "In r²SCAN the path becomes unstable at about 9.6% strain and 35.6 GPa, which is 83% of its highest stress, by a soft phonon at q = (0.5, 0.5, 0). Beyond that the crystal would leave this path. It may fail there, or turn into a less symmetric form that carries more, which wasn't followed.", "r2SCAN": 17.5, "PBEsol": 17.5, "RPBE": 17.5}, {"member": "8 GPa", "note": "In r²SCAN the path becomes unstable at about 9.7% strain and 38.0 GPa, which is 83% of its highest stress, by a soft phonon at q = (0.5, 0.5, 0). Beyond that the crystal would leave this path. It may fail there, or turn into a less symmetric form that carries more, which wasn't followed.", "r2SCAN": 17.5, "PBEsol": 20.0, "RPBE": 20.0}], "agreement": {"margin": 2.0, "all methods": {"on_each_member's_sign": {"agree": 4, "disagree": 0}, "on_each_pair's_order": {"agree": 0, "disagree": 0, "too_close_to_tell": 6}}, "PBEsol against r2SCAN": {"on_each_member's_sign": {"agree": 4, "disagree": 0}, "on_each_pair's_order": {"agree": 0, "disagree": 0, "too_close_to_tell": 6}, "mean_difference": 0.95, "mean_absolute_difference_as_percent_of_the_mean_size": 5.5, "mean_absolute_difference_in_changes_between_members_as_percent_of_their_mean_size": null}, "RPBE against r2SCAN": {"on_each_member's_sign": {"agree": 4, "disagree": 0}, "on_each_pair's_order": {"agree": 0, "disagree": 0, "too_close_to_tell": 6}, "mean_difference": 0.95, "mean_absolute_difference_as_percent_of_the_mean_size": 5.5, "mean_absolute_difference_in_changes_between_members_as_percent_of_their_mean_size": null}}}]}